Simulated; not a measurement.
{"formula": "BaGeB2Se6", "space_group": "P1", "property": "band gap", "method": {"name": "HSE06, without phonons or spin–orbit coupling, but for the values that name the coupling", "program": "dft", "known_error": "In our tests on 150 semiconductors to which it gave 1 to 4 eV, HSE06 missed the measured gap by 0.3 eV on average, and was up to about 1 eV too narrow in ionic ones."}, "notes": ["HSE06's band edges were sought on its k-mesh, at points where the ground state's bands lie at or near their edges, and where its own levels pointed to a narrower gap. So a place that symmetry doesn't fix is usually taken from those bands, and is only rough.", "In our tests on 16 gaps under 4 eV, HSE06 with the coupling was 0.2 eV narrower than measured on average, and it can be 1 eV narrower in an ionic crystal.", "Coordinates of k are in the reciprocal axes of the conventional cell."], "structure": {"cell": {"a": 6.151, "b": 6.289, "c": 6.422, "alpha": 102.78, "beta": 98.16, "gamma": 100.88}, "sites": [["Ba", "1a", 0, 0, 0], ["Ge", "1a", 0.4555, 0.2016, 0.5928], ["B", "1a", 0.185, 0.6051, 0.4301], ["B", "1a", 0.6118, 0.4665, 0.1904], ["Se", "1a", 0.1144, 0.3165, 0.5376], ["Se", "1a", 0.3106, 0.565, 0.1492], ["Se", "1a", 0.3901, 0.8558, 0.6922], ["Se", "1a", 0.5648, 0.1526, 0.2479], ["Se", "1a", 0.7351, 0.4302, 0.8992], ["Se", "1a", 0.8817, 0.7108, 0.3939]], "relaxed_in": "r²SCAN", "starting_structure": "a guess, made by putting other elements into another crystal's structure, and relaxing or resizing it with learned potentials"}, "values": {"band_gap_eV": 2.68, "gap_type": "indirect", "valence_top_at": "Γ", "conduction_bottom_at": "near k = (0.35, −0.52, 0.42)", "least_direct_gap_eV": 2.87, "least_direct_gap_at": "near k = (−0.45, 0.1, 0.37)", "band_gap_with_spin_orbit_eV": 2.59}, "ground_state": {"method": "r²SCAN", "program": "dft", "energy_above_hull_meV_per_atom": 0, "band_gap_eV": 2.15, "magnetic_order": "none"}, "notes_on_the_results": {"notes": ["The gap with spin–orbit coupling is HSE06's, less the 0.09 eV that the coupling takes from the gap in r²SCAN on this structure."]}, "run_times": {"this_property": ["HSE06 single point with band energies (10 atoms, 48 k-points, bands at 11 k-points): 49 s on 16 vCPUs (AMD EPYC).", "r²SCAN+SOC single point with band energies (10 atoms, 48 k-points, with a search for the band edges over many further k-points): 56 s on 16 vCPUs (AMD EPYC).", "Together these used 28 vCPU-minutes.", "Of these, the runs added for a study of the band edges with spin–orbit coupling (methods run: r²SCAN+SOC) used 15 vCPU-minutes.", "A calculation may also rest on runs that weren't added for it."]}}